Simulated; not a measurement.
{"series": "On CaF₂(111), one Ca atom takes 1 of a neutral base", "what_changes": "the ligand", "about": "These values are gathered from the members' own records, and the series may have further members that aren't given here. A pair of members is compared in the methods that have both. The methods disagree on it if two put it in opposite orders, each by more than any stated margin, and it's otherwise too close to tell if one is within that margin. Signs are counted likewise. A percentage is null where the mean size is within the margin. Agreement between methods doesn't show that they're right.", "quantities": [{"quantity": "the energy to take up the last ligand, in eV", "methods_and_checks": ["A model of a step in thermal atomic layer etching. Materials and reagents are varied systematically, so this pair needn't be a known or workable etch. Each value is the energy of its equation's right side less the left, so a large positive one is a very unfavourable step. What isn't in square brackets is a gas. Each gas is the one written molecule, though some would condense or form dimers, as those of Al and Ga do strongly. Plane-wave PAW DFT, with no zero-point terms. Learned potentials proposed the structures, r²SCAN+rVV10 converged them, and any other method is a single point on those. RPBE has no dispersion term, so can put a state that dispersion binds, as it does a large adsorbed molecule, far too high. This sort of step hasn't been checked against measurements on surfaces. With two or more ligands on the atom, one search alone can miss a far lower form. "], "members": [{"member": "CO", "note": "[surface] + CO → [Ca with 1 CO].", "r²SCAN+rVV10": -0.25, "HSE06-D3(BJ)": -0.25, "rev-vdW-DF2": -0.21, "RPBE": 0.0, "ωB97M-V": -0.22}, {"member": "NH₃", "note": "[surface] + NH₃ → [Ca with 1 NH₃].", "r²SCAN+rVV10": -0.63, "HSE06-D3(BJ)": -0.63, "rev-vdW-DF2": -0.57, "RPBE": -0.31, "ωB97M-V": -0.61}, {"member": "PMe₃", "note": "[surface] + PMe₃ → [Ca with 1 PMe₃]. PMe₃ is trimethylphosphine.", "r²SCAN+rVV10": -0.6, "HSE06-D3(BJ)": -0.77, "rev-vdW-DF2": -0.54, "RPBE": -0.07, "ωB97M-V": -0.58}, {"member": "TMEDA", "note": "[surface] + TMEDA → [Ca with 1 TMEDA]. TMEDA is tetramethylethylenediamine.", "r²SCAN+rVV10": -1.0, "HSE06-D3(BJ)": -1.07, "rev-vdW-DF2": -0.79, "RPBE": 0.38, "ωB97M-V": -1.0}, {"member": "py", "note": "[surface] + pyridine → [Ca with 1 py]. py is pyridine.", "r²SCAN+rVV10": -0.69, "HSE06-D3(BJ)": -0.74, "rev-vdW-DF2": -0.61, "RPBE": -0.13, "ωB97M-V": -0.68}], "agreement": {"margin": 0.03, "all methods but RPBE": {"on_each_member's_sign": {"agree": 5, "disagree": 0}, "on_each_pair's_order": {"agree": 8, "disagree": 0, "too_close_to_tell": 2}}, "all methods": {"on_each_member's_sign": {"agree": 3, "disagree": 1, "too_close_to_tell": 1}, "on_each_pair's_order": {"agree": 3, "disagree": 6, "too_close_to_tell": 1}}, "HSE06-D3(BJ) against r²SCAN+rVV10": {"on_each_member's_sign": {"agree": 5, "disagree": 0}, "on_each_pair's_order": {"agree": 8, "disagree": 0, "too_close_to_tell": 2}, "mean_difference": -0.058, "mean_absolute_difference_as_percent_of_the_mean_size": 9.1, "mean_absolute_difference_in_changes_between_members_as_percent_of_their_mean_size": 25.8}, "rev-vdW-DF2 against r²SCAN+rVV10": {"on_each_member's_sign": {"agree": 5, "disagree": 0}, "on_each_pair's_order": {"agree": 9, "disagree": 0, "too_close_to_tell": 1}, "mean_difference": 0.09, "mean_absolute_difference_as_percent_of_the_mean_size": 14.2, "mean_absolute_difference_in_changes_between_members_as_percent_of_their_mean_size": 22.6}, "ωB97M-V against r²SCAN+rVV10": {"on_each_member's_sign": {"agree": 5, "disagree": 0}, "on_each_pair's_order": {"agree": 9, "disagree": 0, "too_close_to_tell": 1}, "mean_difference": 0.016, "mean_absolute_difference_as_percent_of_the_mean_size": 2.5, "mean_absolute_difference_in_changes_between_members_as_percent_of_their_mean_size": 4.4}, "RPBE against r²SCAN+rVV10": {"on_each_member's_sign": {"agree": 3, "disagree": 1, "too_close_to_tell": 1}, "on_each_pair's_order": {"agree": 4, "disagree": 5, "too_close_to_tell": 1}, "mean_difference": 0.608, "mean_absolute_difference_as_percent_of_the_mean_size": 95.9, "mean_absolute_difference_in_changes_between_members_as_percent_of_their_mean_size": 157.2}}}, {"quantity": "the energy for the atom to leave with its ligands, in eV", "methods_and_checks": ["A model of a step in thermal atomic layer etching. Materials and reagents are varied systematically, so this pair needn't be a known or workable etch. Each value is the energy of its equation's right side less the left, so a large positive one is a very unfavourable step. What isn't in square brackets is a gas. Each gas is the one written molecule, though some would condense or form dimers, as those of Al and Ga do strongly. Plane-wave PAW DFT, with no zero-point terms. Learned potentials proposed the structures, r²SCAN+rVV10 converged them, and any other method is a single point on those. RPBE has no dispersion term, so can put a state that dispersion binds, as it does a large adsorbed molecule, far too high. This sort of step hasn't been checked against measurements on surfaces. With two or more ligands on the atom, one search alone can miss a far lower form. "], "members": [{"member": "CO", "note": "[Ca with 1 CO] → [vacancy] + CaF₂(CO).", "r²SCAN+rVV10": 6.41, "HSE06-D3(BJ)": 6.36, "rev-vdW-DF2": 5.78, "RPBE": 4.5, "ωB97M-V": 6.56}, {"member": "NH₃", "note": "[Ca with 1 NH₃] → [vacancy] + CaF₂(NH₃).", "r²SCAN+rVV10": 6.22, "HSE06-D3(BJ)": 6.13, "rev-vdW-DF2": 5.59, "RPBE": 4.29, "ωB97M-V": 6.29}, {"member": "PMe₃", "note": "[Ca with 1 PMe₃] → [vacancy] + CaF₂(PMe₃).", "r²SCAN+rVV10": 6.27, "HSE06-D3(BJ)": 6.33, "rev-vdW-DF2": 5.67, "RPBE": 4.19, "ωB97M-V": 6.4}, {"member": "TMEDA", "note": "[Ca with 1 TMEDA] → [vacancy] + CaF₂(TMEDA).", "r²SCAN+rVV10": 5.82, "HSE06-D3(BJ)": 5.78, "rev-vdW-DF2": 5.09, "RPBE": 3.12, "ωB97M-V": 5.9}, {"member": "py", "note": "[Ca with 1 py] → [vacancy] + CaF₂(py).", "r²SCAN+rVV10": 6.15, "HSE06-D3(BJ)": 6.08, "rev-vdW-DF2": 5.48, "RPBE": 4.01, "ωB97M-V": 6.22}], "agreement": {"margin": 0.03, "all methods but RPBE": {"on_each_member's_sign": {"agree": 5, "disagree": 0}, "on_each_pair's_order": {"agree": 9, "disagree": 0, "too_close_to_tell": 1}}, "all methods": {"on_each_member's_sign": {"agree": 5, "disagree": 0}, "on_each_pair's_order": {"agree": 8, "disagree": 1, "too_close_to_tell": 1}}, "HSE06-D3(BJ) against r²SCAN+rVV10": {"on_each_member's_sign": {"agree": 5, "disagree": 0}, "on_each_pair's_order": {"agree": 9, "disagree": 0, "too_close_to_tell": 1}, "mean_difference": -0.038, "mean_absolute_difference_as_percent_of_the_mean_size": 1.0, "mean_absolute_difference_in_changes_between_members_as_percent_of_their_mean_size": 25.4}, "rev-vdW-DF2 against r²SCAN+rVV10": {"on_each_member's_sign": {"agree": 5, "disagree": 0}, "on_each_pair's_order": {"agree": 10, "disagree": 0}, "mean_difference": -0.652, "mean_absolute_difference_as_percent_of_the_mean_size": 10.6, "mean_absolute_difference_in_changes_between_members_as_percent_of_their_mean_size": 23.1}, "ωB97M-V against r²SCAN+rVV10": {"on_each_member's_sign": {"agree": 5, "disagree": 0}, "on_each_pair's_order": {"agree": 10, "disagree": 0}, "mean_difference": 0.1, "mean_absolute_difference_as_percent_of_the_mean_size": 1.6, "mean_absolute_difference_in_changes_between_members_as_percent_of_their_mean_size": 16.9}, "RPBE against r²SCAN+rVV10": {"on_each_member's_sign": {"agree": 5, "disagree": 0}, "on_each_pair's_order": {"agree": 9, "disagree": 1}, "mean_difference": -2.15, "mean_absolute_difference_as_percent_of_the_mean_size": 34.9, "mean_absolute_difference_in_changes_between_members_as_percent_of_their_mean_size": 137.7}}}, {"quantity": "the energy of the whole removal from this site, in eV", "methods_and_checks": ["A model of a step in thermal atomic layer etching. Materials and reagents are varied systematically, so this pair needn't be a known or workable etch. Each value is the energy of its equation's right side less the left, so a large positive one is a very unfavourable step. What isn't in square brackets is a gas. Each gas is the one written molecule, though some would condense or form dimers, as those of Al and Ga do strongly. Plane-wave PAW DFT, with no zero-point terms. Learned potentials proposed the structures, r²SCAN+rVV10 converged them, and any other method is a single point on those. RPBE has no dispersion term, so can put a state that dispersion binds, as it does a large adsorbed molecule, far too high. This sort of step hasn't been checked against measurements on surfaces. With two or more ligands on the atom, one search alone can miss a far lower form. "], "members": [{"member": "CO", "note": "[surface] + CO → [vacancy] + CaF₂(CO).", "r²SCAN+rVV10": 6.16, "HSE06-D3(BJ)": 6.11, "rev-vdW-DF2": 5.57, "RPBE": 4.5, "ωB97M-V": 6.34}, {"member": "NH₃", "note": "[surface] + NH₃ → [vacancy] + CaF₂(NH₃).", "r²SCAN+rVV10": 5.59, "HSE06-D3(BJ)": 5.5, "rev-vdW-DF2": 5.02, "RPBE": 3.98, "ωB97M-V": 5.69}, {"member": "PMe₃", "note": "[surface] + PMe₃ → [vacancy] + CaF₂(PMe₃).", "r²SCAN+rVV10": 5.67, "HSE06-D3(BJ)": 5.56, "rev-vdW-DF2": 5.13, "RPBE": 4.12, "ωB97M-V": 5.81}, {"member": "TMEDA", "note": "[surface] + TMEDA → [vacancy] + CaF₂(TMEDA).", "r²SCAN+rVV10": 4.82, "HSE06-D3(BJ)": 4.72, "rev-vdW-DF2": 4.3, "RPBE": 3.49, "ωB97M-V": 4.89}, {"member": "py", "note": "[surface] + pyridine → [vacancy] + CaF₂(py).", "r²SCAN+rVV10": 5.46, "HSE06-D3(BJ)": 5.34, "rev-vdW-DF2": 4.87, "RPBE": 3.87, "ωB97M-V": 5.54}], "agreement": {"margin": 0.03, "all methods but RPBE": {"on_each_member's_sign": {"agree": 5, "disagree": 0}, "on_each_pair's_order": {"agree": 10, "disagree": 0}}, "all methods": {"on_each_member's_sign": {"agree": 5, "disagree": 0}, "on_each_pair's_order": {"agree": 10, "disagree": 0}}, "HSE06-D3(BJ) against r²SCAN+rVV10": {"on_each_member's_sign": {"agree": 5, "disagree": 0}, "on_each_pair's_order": {"agree": 10, "disagree": 0}, "mean_difference": -0.094, "mean_absolute_difference_as_percent_of_the_mean_size": 1.7, "mean_absolute_difference_in_changes_between_members_as_percent_of_their_mean_size": 5.5}, "rev-vdW-DF2 against r²SCAN+rVV10": {"on_each_member's_sign": {"agree": 5, "disagree": 0}, "on_each_pair's_order": {"agree": 10, "disagree": 0}, "mean_difference": -0.562, "mean_absolute_difference_as_percent_of_the_mean_size": 10.1, "mean_absolute_difference_in_changes_between_members_as_percent_of_their_mean_size": 6.6}, "ωB97M-V against r²SCAN+rVV10": {"on_each_member's_sign": {"agree": 5, "disagree": 0}, "on_each_pair's_order": {"agree": 10, "disagree": 0}, "mean_difference": 0.114, "mean_absolute_difference_as_percent_of_the_mean_size": 2.1, "mean_absolute_difference_in_changes_between_members_as_percent_of_their_mean_size": 9.7}, "RPBE against r²SCAN+rVV10": {"on_each_member's_sign": {"agree": 5, "disagree": 0}, "on_each_pair's_order": {"agree": 10, "disagree": 0}, "mean_difference": -1.55, "mean_absolute_difference_as_percent_of_the_mean_size": 27.9, "mean_absolute_difference_in_changes_between_members_as_percent_of_their_mean_size": 24.9}}}, {"quantity": "the energy of the whole removal from the bulk crystal, in eV", "methods_and_checks": ["A model of a step in thermal atomic layer etching. Materials and reagents are varied systematically, so this pair needn't be a known or workable etch. Each value is the energy of its equation's right side less the left, so a large positive one is a very unfavourable step. What isn't in square brackets is a gas. Each gas is the one written molecule, though some would condense or form dimers, as those of Al and Ga do strongly. Plane-wave PAW DFT, with no zero-point terms. Learned potentials proposed the structures, r²SCAN+rVV10 converged them, and any other method is a single point on those. RPBE has no dispersion term, so can put a state that dispersion binds, as it does a large adsorbed molecule, far too high. This sort of step hasn't been checked against measurements on surfaces. With two or more ligands on the atom, one search alone can miss a far lower form. "], "members": [{"member": "CO", "note": "[Ca's share of the crystal] + CO → CaF₂(CO).", "r²SCAN+rVV10": 4.23, "HSE06-D3(BJ)": 4.23, "rev-vdW-DF2": 3.77, "RPBE": 2.95, "ωB97M-V": 4.28}, {"member": "NH₃", "note": "[Ca's share of the crystal] + NH₃ → CaF₂(NH₃).", "r²SCAN+rVV10": 3.65, "HSE06-D3(BJ)": 3.61, "rev-vdW-DF2": 3.23, "RPBE": 2.43, "ωB97M-V": 3.63}, {"member": "PMe₃", "note": "[Ca's share of the crystal] + PMe₃ → CaF₂(PMe₃).", "r²SCAN+rVV10": 3.74, "HSE06-D3(BJ)": 3.67, "rev-vdW-DF2": 3.34, "RPBE": 2.57, "ωB97M-V": 3.76}, {"member": "TMEDA", "note": "[Ca's share of the crystal] + TMEDA → CaF₂(TMEDA).", "r²SCAN+rVV10": 2.88, "HSE06-D3(BJ)": 2.83, "rev-vdW-DF2": 2.5, "RPBE": 1.94, "ωB97M-V": 2.84}, {"member": "py", "note": "[Ca's share of the crystal] + pyridine → CaF₂(py).", "r²SCAN+rVV10": 3.52, "HSE06-D3(BJ)": 3.45, "rev-vdW-DF2": 3.08, "RPBE": 2.32, "ωB97M-V": 3.48}], "agreement": {"margin": 0.03, "all methods but RPBE": {"on_each_member's_sign": {"agree": 5, "disagree": 0}, "on_each_pair's_order": {"agree": 10, "disagree": 0}}, "all methods": {"on_each_member's_sign": {"agree": 5, "disagree": 0}, "on_each_pair's_order": {"agree": 10, "disagree": 0}}, "HSE06-D3(BJ) against r²SCAN+rVV10": {"on_each_member's_sign": {"agree": 5, "disagree": 0}, "on_each_pair's_order": {"agree": 10, "disagree": 0}, "mean_difference": -0.046, "mean_absolute_difference_as_percent_of_the_mean_size": 1.3, "mean_absolute_difference_in_changes_between_members_as_percent_of_their_mean_size": 5.8}, "rev-vdW-DF2 against r²SCAN+rVV10": {"on_each_member's_sign": {"agree": 5, "disagree": 0}, "on_each_pair's_order": {"agree": 10, "disagree": 0}, "mean_difference": -0.42, "mean_absolute_difference_as_percent_of_the_mean_size": 11.7, "mean_absolute_difference_in_changes_between_members_as_percent_of_their_mean_size": 6.8}, "ωB97M-V against r²SCAN+rVV10": {"on_each_member's_sign": {"agree": 5, "disagree": 0}, "on_each_pair's_order": {"agree": 10, "disagree": 0}, "mean_difference": -0.006, "mean_absolute_difference_as_percent_of_the_mean_size": 0.9, "mean_absolute_difference_in_changes_between_members_as_percent_of_their_mean_size": 8.2}, "RPBE against r²SCAN+rVV10": {"on_each_member's_sign": {"agree": 5, "disagree": 0}, "on_each_pair's_order": {"agree": 10, "disagree": 0}, "mean_difference": -1.16, "mean_absolute_difference_as_percent_of_the_mean_size": 32.2, "mean_absolute_difference_in_changes_between_members_as_percent_of_their_mean_size": 25.0}}}]}